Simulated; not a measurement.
{"formula": "ZnMnCr4Te8", "space_group": "F-43m", "property": "phonon spectrum", "method": {"name": "harmonic phonons by finite displacements in r²SCAN+rVV10", "program": "The DFT code for the forces and phonopy 4.13 for the interpolation, with our own scripts for the force constants and sums", "known_error": "In our tests on crystals that r²SCAN makes magnetic metals, the highest optical frequency at Γ, without any longitudinal shift, was typically 4% from the measured one and at worst 19% (12 crystals), but it gave a stable ferromagnet (hcp Co) a large imaginary mode in two programs."}, "notes": ["The force constants are from frozen waves at 3 distinct wavevectors, on a superlattice that is at least 16 Å across.", "The band gap in r²SCAN+rVV10 is too small for Born charges, so the LO–TO splitting is left out near Γ, and the top of each band of modes may be too low. So may the highest frequency, and any gap between the bands may be too wide or not be real.", "The sums over the modes are given whether or not the crystal survives to each temperature, and leave out anharmonicity, thermal expansion and the spins' part.", "The k-points can move a metal's low modes far: in our tests a denser mesh raised one by half in one metal, and made a large imaginary one real in another.", "An instability that the Fermi surface causes between the calculated wavevectors could be missed, as could a weak one to a uniform strain.", "The Debye temperature is that of a Debye spectrum with the same mean frequency, and can lie far from the usual one, which rests on the sound waves.", "The dispersion's lines are in the reciprocal axes of the conventional cell, and run from Γ up to the wave that doubles the primitive cell. A point with * is interpolated, which is least sure for the lowest branches, and can make a real mode imaginary. Without the LO–TO splitting, its longitudinal modes may be too low at ζ = 0, and any interpolated point is less sure.", "The values leave out spin–orbit coupling.", "The remaining notes are on the crystal's structure and ground state.", "r²SCAN+rVV10 can choose the wrong magnetic order, or give one to a crystal that really has none."], "caution": "Some of these results are doubtful; see the notes after them.", "structure": {"cell": {"a": 11.404}, "sites": [["Zn", "4a", 0, 0, 0], ["Mn", "4c", 0.25, 0.25, 0.25], ["Cr", "16e", 0.6251, 0.6251, 0.6251], ["Te", "16e", 0.3852, 0.3852, 0.3852], ["Te", "16e", 0.8658, 0.8658, 0.8658]], "relaxed_in": "r²SCAN+rVV10", "starting_structure": "a guess, made by putting other elements into another crystal's structure, and relaxing or resizing it with learned potentials"}, "values": {"has_imaginary_modes": false, "highest_frequency_cm-1": 257, "optical_frequencies_at_gamma_cm-1": [69, 69, 69, 74, 74, 74, 86, 86, 86, 103, 103, 103, 106, 106, 110, 110, 127, 127, 127, 147, 160, 167, 167, 167, 203, 203, 203, 215, 215, 218, 218, 218, 235, 235, 235, 247, 247, 247, 257], "frequencies_at_zone_boundary_cm-1": {"L": [39, 39, 56, 56, 63, 75, 75, 83, 88, 92, 92, 92, 105, 106, 106, 108, 108, 109, 114, 114, 122, 122, 136, 143, 167, 167, 176, 201, 201, 207, 214, 216, 216, 221, 221, 229, 229, 238, 238, 241, 246, 249], "X": [51, 51, 55, 55, 79, 80, 80, 83, 87, 91, 92, 92, 101, 104, 108, 109, 110, 110, 110, 111, 121, 121, 136, 138, 166, 166, 178, 199, 199, 209, 214, 215, 218, 218, 223, 226, 234, 234, 235, 235, 242, 244]}, "dispersion_cm-1": {"(ζ, 0, 0)": {"ζ = 0": [0, 0, 0, 69, 69, 69, 74, 74, 74, 86, 86, 86, 103, 103, 103, 106, 106, 110, 110, 127, 127, 127, 147, 160, 167, 167, 167, 203, 203, 203, 215, 215, 218, 218, 218, 235, 235, 235, 247, 247, 247, 257], "ζ = 1/2*": [31, 31, 51, 65, 65, 76, 76, 76, 79, 85, 89, 89, 99, 108, 108, 108, 108, 109, 114, 121, 122, 122, 143, 145, 167, 167, 175, 201, 201, 206, 214, 216, 217, 218, 218, 235, 235, 235, 242, 242, 244, 250], "ζ = 1": [51, 51, 55, 55, 79, 80, 80, 83, 87, 91, 92, 92, 101, 104, 108, 109, 110, 110, 110, 111, 121, 121, 136, 138, 166, 166, 178, 199, 199, 209, 214, 215, 218, 218, 223, 226, 234, 234, 235, 235, 242, 244]}, "(ζ, ζ, 0)": {"ζ = 0": [0, 0, 0, 69, 69, 69, 74, 74, 74, 86, 86, 86, 103, 103, 103, 106, 106, 110, 110, 127, 127, 127, 147, 160, 167, 167, 167, 203, 203, 203, 215, 215, 218, 218, 218, 235, 235, 235, 247, 247, 247, 257], "ζ = 1/2*": [36, 45, 57, 64, 67, 73, 77, 77, 84, 84, 85, 101, 104, 107, 109, 109, 109, 110, 114, 114, 118, 122, 138, 141, 167, 168, 176, 201, 201, 207, 214, 215, 215, 220, 222, 228, 234, 238, 238, 241, 244, 247], "ζ = 1": [51, 51, 55, 55, 79, 80, 80, 83, 87, 91, 92, 92, 101, 104, 108, 109, 110, 110, 110, 111, 121, 121, 136, 138, 166, 166, 178, 199, 199, 209, 214, 215, 218, 218, 223, 226, 234, 234, 235, 235, 242, 244]}, "(ζ, ζ, ζ)": {"ζ = 0": [0, 0, 0, 69, 69, 69, 74, 74, 74, 86, 86, 86, 103, 103, 103, 106, 106, 110, 110, 127, 127, 127, 147, 160, 167, 167, 167, 203, 203, 203, 215, 215, 218, 218, 218, 235, 235, 235, 247, 247, 247, 257], "ζ = 1/4*": [23, 23, 50, 66, 66, 66, 75, 75, 81, 87, 87, 90, 104, 104, 106, 108, 108, 112, 112, 119, 124, 124, 144, 147, 167, 167, 174, 202, 202, 205, 215, 215, 216, 219, 219, 234, 234, 239, 242, 242, 246, 253], "ζ = 1/2": [39, 39, 56, 56, 63, 75, 75, 83, 88, 92, 92, 92, 105, 106, 106, 108, 108, 109, 114, 114, 122, 122, 136, 143, 167, 167, 176, 201, 201, 207, 214, 216, 216, 221, 221, 229, 229, 238, 238, 241, 246, 249]}}, "density_of_states": {"bin_width_cm-1": 20, "percent_of_modes": [0, 2, 5, 10, 11, 20, 6, 2, 7, 1, 15, 13, 7]}, "mean_frequency_cm-1": 146, "mean_frequency_by_element_cm-1": {"Zn": 131, "Mn": 166, "Cr": 209, "Te": 114}, "debye_temperature_of_the_mean_frequency_K": 280, "widest_gap_cm-1": 21, "branch_groups": [{"branches": 22, "range_cm-1": [0, 127], "kinetic_energy_percent": {"Te": 83}}, {"branches": 2, "range_cm-1": [135, 160], "kinetic_energy_percent": {"Te": 93}}, {"branches": 3, "range_cm-1": [166, 178], "kinetic_energy_percent": {"Zn": 52, "Te": 45}}, {"branches": 15, "range_cm-1": [199, 257], "kinetic_energy_percent": {"Cr": 69, "Te": 17, "Mn": 13}}], "zero_point_energy_meV_per_atom": 27.1, "vibrational_free_energy_meV_per_atom": {"50 K": 26, "100 K": 21, "200 K": -1, "298 K": -34, "600 K": -181, "1000 K": -434}, "vibrational_entropy_J_per_K_mol_atoms": {"50 K": 4.9, "100 K": 14.0, "200 K": 28.1, "298 K": 37.3, "600 K": 54.3, "1000 K": 67.0}, "isochoric_heat_capacity_J_per_K_mol_atoms": {"50 K": 9.0, "100 K": 17.3, "200 K": 22.5, "298 K": 23.8, "600 K": 24.6, "1000 K": 24.8}, "isochoric_specific_heat_at_298_K_J_per_g_K": 0.247, "mean_on_site_force_constant_N_per_m": {"Zn": 74, "Mn": 99, "Cr": 142, "Te": 114}, "rms_displacement_along_one_axis_at_298_K_Å": {"Zn": 0.108, "Mn": 0.103, "Cr": 0.091, "Te": 0.094}, "rms_displacement_along_one_axis_at_0_K_Å": {"Zn": 0.048, "Mn": 0.048, "Cr": 0.044, "Te": 0.038}}, "ground_state": {"method": "r²SCAN+rVV10", "program": "dft", "energy_above_hull_meV_per_atom": 0, "magnetic_order": "ferromagnetic"}, "notes_on_the_results": {"notes": ["With so small a gap the electrons are smeared by 0.15 eV, as a metal's are, which can put some of them across it.", "The zone's boundary is listed only where a wave doubles the cell. The softest mode there has 79% of its kinetic energy on Te and 16% on Cr, and moves the atoms mostly across the wavevector. Te moves furthest.", "It's calculated as a metal, without LO–TO splitting, so if the real crystal has a gap, the top of each band of modes may be too low.", "The forces are those of its calculated ferromagnetic order at 0 K.", "The remaining notes are on the crystal's structure and ground state.", "The gap depends on the magnetic order: on the k-points of the final runs in r²SCAN+rVV10, an order with opposed spins at +14.5 meV per Mn or Cr atom has a gap about 0.4 eV wider than the given order's.", "Calculated moments can open a gap as narrow as this crystal's in one that is really a metal, as r²SCAN's do in TaSe₂, though a real gap may also be wider."]}, "run_times": {"this_property": ["r²SCAN+rVV10 single point (14 atoms, 128 k-points, spin-polarised): 42 s on 4 vCPUs (AMD EPYC).", "r²SCAN+rVV10 single point, 24 runs (spin-polarised): from 52 s (14 atoms, 128 k-points) to 2.5 min (28 atoms, 64 k-points) on 16 vCPUs (AMD EPYC), summing to 44 min.", "phonopy, phonon spectrum and thermal properties from given force constants (14 atoms): 2 s on 4 vCPUs (AMD EPYC).", "phonopy, phonon density of states from given force constants (14 atoms): 2 s on 4 vCPUs (AMD EPYC).", "phonopy, phonon dispersion from given force constants (14 atoms): 2 s on 4 vCPUs (AMD EPYC).", "Together these used 12 vCPU-hours."]}}